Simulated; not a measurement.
{"material": "I4/mcm Zr₂Ni(211) on P-3m1 La₂O₂S(0001)", "family": "metals on semiconductors and insulators", "design": {"substrate": "La2O2S", "film": "Zr2Ni", "fit": 1}, "method": "One abrupt interface between two stoichiometric slabs in vacuum, at 0 K, with the film strained to the substrate. Indices are on the axes of each space group's standard setting. Each crystal was relaxed beforehand in r²SCAN+rVV10 in VASP. The learned potential PET-MAD ranked its faces and endings, and with D3 chose the arrangement, and but for magnetic metals and some other magnets set the film's thinning and inner displacements and each slab's far face, which DFT holds as they are. r²SCAN+rVV10 in our DFT code (PAW, 480 eV, dipole correction) relaxed up to 6 Å on each side of the interface, and the same atoms of each slab alone, for up to three pairs of endings. The values are those of the pair with the highest work of separation less the cost of its two cuts, which is the potential's less what the bare slabs gain in DFT. Band edges are those of the unstrained bulk crystals in HSE06, plus any spin–orbit shift from r²SCAN in VASP, lined up by the atoms' potentials in each slab's middle, and followed to the interface along any field there.", "check_against_measurements": {"summary": "The barriers were compared with published measurements on 249 pairs, whatever face was measured and with a pair's two barriers related by its measured gap, and were 0.45 eV off for electrons and 0.53 for holes (root mean square), with the largest misses on wide gaps. Their differences between two substrates under one metal beat predicting none, though for electrons only narrowly without the gaps of over 5 eV, but those between two metals on one substrate didn't: they were 0.44 eV off against 0.38, though 70% of those measured at 0.2 eV or more had the right sign. The works were compared with those of 62 pairs, mostly from liquid drops on ceramics or glass and then raised by 28% (the median by which the solid metals' calculated surface energies exceed their liquids' measured surface tensions), and were 0.76 J/m² too high on average, most of all on nitrides, SiC and diamond, and their differences were worse than predicting none (1.04 against 0.54 J/m²). The dipole is unchecked. Where two metals' barriers were calculated to differ by 0.65 eV or more, the measured difference was typically a third of that, so a ranking of metals is the calculation's, and may not hold in real contacts. The 25 electron barriers that were calculated at 0.6 eV or less, with 1.5 eV or more for holes, were 0.5 eV too low on average. About a fifth of the library was added after this comparison: most of its magnets, ordered alloys and semimetals, every crystal of over 24 atoms, and those with Pr, Nd or a noble gas. Eleven electron barriers with those metals, seven of them Cr's, were then 0.77 eV off, or 0.43 without Cr on BN, which was 2.2 eV too low. Three more were stopped unfinished.", "properties": {"electron barrier": {"bar": "missed, with an error in a change of substrate of 0.63 eV, against a bar of 0.40 and 1.31 for predicting no change", "least_change_taken_as_resolved": "0.65 eV"}, "hole barrier": {"bar": "missed, with an error in a change of substrate of 0.80 eV, against a bar of 0.40 and 1.71 for predicting no change", "least_change_taken_as_resolved": "0.8 eV"}}, "failed": {"a barrier's change between two metals on one substrate": "an error of 0.44 eV, against a bar of 0.40 and 0.38 for predicting no change", "work of separation": "an error in a change of 1.04 J/m², against a bar of 0.45 and 0.54 for predicting no change"}}, "known_limit": "Against measurements of liquid metals on crystals with a gap, this method's works of separation did worse than predicting no change. They are those of ideal, clean faces, and can be many times the measured ones, above all on diamond, SiC and nitrides.", "warnings": ["Nothing tests how far the two crystals would react in time, or whether this interface could be grown. Other faces, endings or oxygen contents can give very different values."], "caution": "Some of these results are doubtful; see the notes after them.", "substrate": {"formula": "La2O2S", "space_group": "P-3m1", "lattice_lengths_A": [4.042, 4.042, 6.931], "face": "(0001)", "cells_in_the_ending": 1, "outer_planes_before_relaxing": "O, La at 0.6 Å, S at 2.6 Å", "on_the_relaxed_bare_face": "each element's outermost atom lies at a depth of 0.0 Å for O, 0.6 Å for La and 2.5 Å for S", "hse06_gap_eV": 4.08, "r2scan_rvv10_gap_without_spin_orbit_coupling_eV": 3.34, "spin_orbit_coupling_included": true, "bare_ionisation_energy_eV": 5.58, "bare_electron_affinity_eV": 1.5}, "film": {"formula": "Zr2Ni", "space_group": "I4/mcm", "lattice_lengths_A": [6.451, 6.451, 5.235], "face": "(211)", "cells_in_the_ending": 1, "outer_planes_before_relaxing": "ZrNi, Zr₂ at 0.6 Å, ZrNi at 1.2 Å, ZrNi at 2.6 Å", "on_the_relaxed_bare_face": "each element's outermost atom lies at a depth of 0.0 Å for Ni and 0.2 Å for Zr", "note": "The lattice lengths are the unstrained crystal's, and the bare levels the strained film's.", "bare_work_function_eV": 3.98}, "fit": "2 cells of Zr₂Ni(211) on 6 of La₂O₂S(0001), with [01-1] along [11-20], in 84.9 Å² and 150 atoms; the film is strained by +1.9% and −3.3% in the plane and +0.9% along its normal", "values": {"electron_barrier_eV": 0.65, "hole_barrier_eV": 3.44, "work_of_separation_J_per_m2": 1.96, "shortest_distance_across_A": 2.08, "interface_dipole_eV": 1.83}, "standard_errors": {}, "definitions": {"electron_barrier_eV": "The substrate's conduction edge less the Fermi level.", "hole_barrier_eV": "The Fermi level less the substrate's valence edge.", "work_of_separation_J_per_m2": "The energy to part the interface into two relaxed slabs, with the film still strained.", "shortest_distance_across_A": "The shortest distance between an atom of the substrate and one of the film.", "interface_dipole_eV": "How far joining raises the film's levels against the substrate's, from where a common vacuum level puts them."}, "search": ["the learned potential PET-MAD, with D3's dispersion, relaxed 48 placings of 3 pairs of endings, and has a work of separation of 2.13 J/m² for this one", "La₂O₂S ends, before relaxing and in one cell of its face, in O, La at 0.6 Å, S at 2.6 Å", "Zr₂Ni ends, before relaxing and in one cell of its face, in ZrNi, Zr₂ at 0.6 Å, ZrNi at 1.2 Å, ZrNi at 2.6 Å"], "other_endings": ["in the same DFT with Zr₂Ni ending in Zr, Zr₂ at 0.4 Å, ZrNi at 0.9 Å, ZrNi at 2.4 Å, which ranks 0.20 J/m² behind: electron barrier 0.71 eV, hole barrier 3.37 eV, dipole +1.48 eV and work of separation 1.91 J/m², with a bare work function of 3.69 eV for Zr₂Ni and Zr–O nearest across (its joined cell's furthest atom, of O, moved 0.85 Å)", "in the same DFT with Zr₂Ni ending in Ni, ZrNi at 1.4 Å, Zr₂ at 1.9 Å, ZrNi at 2.4 Å, which ranks 0.36 J/m² behind: electron barrier 0.75 eV, hole barrier 3.33 eV, dipole +1.86 eV and work of separation 1.77 J/m², with a bare work function of 4.10 eV for Zr₂Ni and Ni–O nearest across (its joined cell's furthest atom, of O, moved 1.89 Å; less sure, for a rearranged joined cell)"], "bonding": "shortest distance across 2.08 Å (Zr–O, the film's atom first); contacts within 1.17 times their covalent radii and 0.7 Å of both atoms' shortest: Zr–O 7.1 per nm² at 2.08–2.14 Å, Ni–La 2.4 per nm² at 3.39–3.69 Å, Zr–La 2.4 per nm² at 3.59–3.81 Å", "structure": {"cell_A": [[-8.085, 0.0, 0.0], [2.021, -10.502, 0.0], [0.0, 0.0, 46.08]], "symbols": "O La S La O O La S La O O La S La O O La S La O O La S La O O La S La O O La S La O O La S La O O La S La O O La S La O O La S La O O La S La O O La S La O O La S La O O La S La O O La S La O O La S La O O La S La O Ni Zr Zr Zr Zr Ni Ni Zr Zr Zr Zr Ni Ni Zr Zr Zr Zr Ni Ni Zr Zr Zr Zr Ni Ni Zr Zr Zr Zr Ni Ni Zr Zr Zr Zr Ni Ni Zr Zr Zr Zr Ni Ni Zr Zr Zr Zr Ni Ni Zr Zr Zr Zr Ni Ni Zr Zr Zr Zr Ni", "substrate_atoms": 90, "positions_from_the_learned_potential_A": [[-4.05, -4.67, 6.96], [-2.03, -5.84, 7.52], [-4.05, -7.0, 9.49], [-4.05, -4.67, 11.45], [-2.02, -5.83, 12.08], [-4.04, -4.67, 13.86], [-2.02, -5.83, 14.5], [-4.04, -7.0, 16.44], [-4.04, -4.67, 18.38], [-2.02, -5.83, 19.01], [-4.04, -4.67, 20.79], [-2.03, -5.84, 21.39], [-4.06, -7.03, 23.46], [-4.01, -4.67, 25.28], [-1.93, -5.59, 25.93], [-6.07, -1.17, 6.96], [-4.05, -2.34, 7.52], [-6.07, -3.5, 9.49], [-6.07, -1.17, 11.45], [-4.04, -2.33, 12.08], [-6.06, -1.17, 13.86], [-4.04, -2.33, 14.5], [-6.06, -3.5, 16.44], [-6.06, -1.17, 18.38], [-4.04, -2.33, 19.01], [-6.06, -1.17, 20.79], [-4.03, -2.32, 21.37], [-6.0, -3.52, 23.3], [-6.05, -1.23, 25.09], [-4.05, -2.36, 26.02], [-0.01, -4.67, 6.96], [-6.07, -5.84, 7.52], [-0.0, -7.0, 9.49], [-0.01, -4.67, 11.45], [-6.06, -5.83, 12.08], [0.0, -4.67, 13.86], [-6.06, -5.83, 14.5], [0.0, -7.0, 16.44], [0.0, -4.67, 18.38], [-6.06, -5.83, 19.01], [0.0, -4.67, 20.79], [-6.06, -5.85, 21.38], [-0.03, -7.05, 23.43], [0.06, -4.62, 25.05], [-6.06, -5.74, 25.96], [-2.03, -1.17, 6.96], [-0.01, -2.34, 7.52], [-2.03, -3.5, 9.49], [-2.03, -1.17, 11.45], [0.0, -2.33, 12.08], [-2.02, -1.17, 13.86], [0.0, -2.33, 14.5], [-2.02, -3.5, 16.44], [-2.02, -1.17, 18.38], [0.0, -2.33, 19.01], [-2.02, -1.17, 20.79], [-0.01, -2.32, 21.37], [-2.04, -3.46, 23.35], [-1.99, -1.24, 25.34], [0.05, -2.34, 25.98], [-2.03, -8.17, 6.96], [-0.01, -9.34, 7.52], [-2.03, -10.5, 9.49], [-2.03, -8.17, 11.45], [0.0, -9.34, 12.08], [-2.02, -8.17, 13.86], [0.0, -9.34, 14.5], [-4.04, 0.0, 16.44], [-2.02, -8.17, 18.38], [0.0, -9.34, 19.01], [-2.02, -8.17, 20.79], [-0.01, -9.34, 21.4], [-2.0, -10.47, 23.41], [-2.09, -8.13, 25.36], [-0.1, -9.4, 25.91], [-6.07, -8.17, 6.96], [-4.05, -9.34, 7.52], [2.02, -10.5, 9.49], [-6.07, -8.17, 11.45], [-4.04, -9.34, 12.08], [-6.06, -8.17, 13.86], [-4.04, -9.34, 14.5], [0.0, 0.0, 16.44], [-6.06, -8.17, 18.38], [-4.04, -9.34, 19.01], [-6.06, -8.17, 20.79], [-4.05, -9.34, 21.4], [1.98, -10.49, 23.4], [-6.1, -8.16, 25.39], [-4.16, -9.52, 25.95], [-2.72, -1.94, 39.12], [-4.89, -10.48, 38.93], [-0.27, -2.82, 38.59], [-1.68, -9.91, 38.61], [-5.21, -2.3, 38.19], [-1.2, -0.22, 38.09], [-6.73, -3.95, 36.76], [-2.74, -1.99, 36.55], [-3.22, -10.18, 36.15], [-7.64, -1.4, 36.08], [-0.07, -9.61, 35.71], [-5.17, -2.38, 35.45], [-3.61, -0.77, 34.18], [-6.7, -4.03, 33.95], [-1.14, -1.7, 33.56], [-3.53, -3.47, 33.53], [-6.05, -1.15, 33.14], [0.01, -9.73, 32.92], [0.46, -2.81, 31.51], [-3.59, -0.9, 31.4], [-5.2, -3.67, 30.92], [-0.45, -0.33, 30.71], [-1.95, -3.22, 30.55], [-6.11, -1.32, 30.17], [-2.28, -10.36, 29.12], [0.29, -2.5, 28.07], [-0.22, -9.52, 27.96], [-4.3, -2.34, 28.07], [-4.45, -10.12, 27.96], [-2.03, -1.37, 28.83], [-1.71, -7.19, 39.12], [-5.9, -5.23, 38.93], [0.74, -8.08, 38.59], [-2.69, -4.66, 38.61], [-4.2, -7.55, 38.19], [-0.19, -5.48, 38.09], [-5.72, -9.21, 36.76], [-1.73, -7.24, 36.55], [-4.23, -4.93, 36.15], [-6.63, -6.65, 36.08], [-1.08, -4.36, 35.71], [-4.16, -7.63, 35.45], [-2.6, -6.02, 34.18], [-5.69, -9.28, 33.95], [-0.12, -6.95, 33.56], [-2.51, -8.72, 33.53], [-5.04, -6.4, 33.14], [-1.05, -4.41, 32.87], [-6.53, -8.08, 31.75], [-2.58, -6.07, 31.39], [-3.98, -9.13, 31.06], [0.42, -5.49, 30.84], [-0.86, -8.49, 30.83], [-5.07, -6.34, 30.52], [-3.85, -4.85, 28.97], [-6.15, -8.04, 29.22], [-1.59, -5.06, 27.92], [-3.1, -7.51, 28.75], [-6.23, -5.32, 27.97], [-0.41, -7.05, 28.7]], "relaxed_positions_A": [[-4.05, -4.67, 6.96], [-2.03, -5.84, 7.52], [-4.05, -7.0, 9.49], [-4.05, -4.67, 11.45], [-2.02, -5.83, 12.08], [-4.04, -4.67, 13.86], [-2.02, -5.83, 14.5], [-4.04, -7.0, 16.44], [-4.04, -4.67, 18.38], [-2.02, -5.83, 19.01], [-4.04, -4.67, 20.79], [-2.02, -5.84, 21.43], [-4.04, -7.02, 23.44], [-4.02, -4.68, 25.33], [-1.93, -5.52, 26.0], [-6.07, -1.17, 6.96], [-4.05, -2.34, 7.52], [-6.07, -3.5, 9.49], [-6.07, -1.17, 11.45], [-4.04, -2.33, 12.08], [-6.06, -1.17, 13.86], [-4.04, -2.33, 14.5], [-6.06, -3.5, 16.44], [-6.06, -1.17, 18.38], [-4.04, -2.33, 19.01], [-6.06, -1.17, 20.79], [-4.03, -2.32, 21.41], [-6.0, -3.53, 23.29], [-6.05, -1.25, 25.11], [-4.03, -2.38, 26.0], [-0.01, -4.67, 6.96], [-6.07, -5.84, 7.52], [-0.0, -7.0, 9.49], [-0.01, -4.67, 11.45], [-6.06, -5.83, 12.08], [0.0, -4.67, 13.86], [-6.06, -5.83, 14.5], [0.0, -7.0, 16.44], [0.0, -4.67, 18.38], [-6.06, -5.83, 19.01], [0.0, -4.67, 20.79], [-6.06, -5.85, 21.42], [-0.03, -7.04, 23.41], [0.07, -4.61, 25.1], [-6.07, -5.76, 25.98], [-2.03, -1.17, 6.96], [-0.01, -2.34, 7.52], [-2.03, -3.5, 9.49], [-2.03, -1.17, 11.45], [0.0, -2.33, 12.08], [-2.02, -1.17, 13.86], [0.0, -2.33, 14.5], [-2.02, -3.5, 16.44], [-2.02, -1.17, 18.38], [0.0, -2.33, 19.01], [-2.02, -1.17, 20.79], [-0.0, -2.32, 21.41], [-2.04, -3.47, 23.34], [-2.01, -1.22, 25.39], [0.02, -2.32, 25.97], [-2.03, -8.17, 6.96], [-0.01, -9.34, 7.52], [-2.03, -10.5, 9.49], [-2.03, -8.17, 11.45], [0.0, -9.34, 12.08], [-2.02, -8.17, 13.86], [0.0, -9.34, 14.5], [-4.04, 0.0, 16.44], [-2.02, -8.17, 18.38], [0.0, -9.34, 19.01], [-2.02, -8.17, 20.79], [-0.0, -9.34, 21.45], [-1.99, -10.47, 23.39], [-2.09, -8.14, 25.42], [-0.06, -9.37, 25.93], [-6.07, -8.17, 6.96], [-4.05, -9.34, 7.52], [2.02, -10.5, 9.49], [-6.07, -8.17, 11.45], [-4.04, -9.34, 12.08], [-6.06, -8.17, 13.86], [-4.04, -9.34, 14.5], [0.0, 0.0, 16.44], [-6.06, -8.17, 18.38], [-4.04, -9.34, 19.01], [-6.06, -8.17, 20.79], [-4.04, -9.34, 21.44], [1.99, -10.5, 23.37], [-6.08, -8.16, 25.46], [-4.13, -9.53, 25.92], [-2.78, -1.95, 39.18], [-4.96, -10.49, 38.98], [-0.34, -2.83, 38.65], [-1.75, -9.92, 38.67], [-5.28, -2.31, 38.24], [-1.27, -0.23, 38.15], [-6.8, -3.97, 36.82], [-2.8, -2.0, 36.61], [-3.28, -10.19, 36.21], [-7.7, -1.41, 36.14], [-0.14, -9.62, 35.77], [-5.23, -2.39, 35.51], [-3.68, -0.78, 34.24], [-6.77, -4.04, 34.01], [-1.2, -1.71, 33.62], [-3.59, -3.48, 33.59], [-6.11, -1.16, 33.2], [-0.05, -9.75, 32.97], [0.44, -2.81, 31.57], [-3.64, -0.9, 31.48], [-5.21, -3.63, 30.99], [-0.49, -0.35, 30.71], [-1.94, -3.17, 30.57], [-6.14, -1.31, 30.21], [-2.22, -10.38, 29.23], [0.37, -2.47, 28.08], [-0.23, -9.5, 28.01], [-4.37, -2.34, 28.1], [-4.27, -10.07, 27.97], [-2.03, -1.38, 28.78], [-1.77, -7.2, 39.18], [-5.97, -5.24, 38.98], [0.67, -8.09, 38.65], [-2.76, -4.67, 38.67], [-4.27, -7.56, 38.24], [-0.26, -5.49, 38.15], [-5.79, -9.22, 36.82], [-1.79, -7.25, 36.61], [-4.29, -4.94, 36.21], [-6.69, -6.67, 36.14], [-1.15, -4.37, 35.77], [-4.22, -7.64, 35.51], [-2.67, -6.03, 34.24], [-5.76, -9.29, 34.01], [-0.19, -6.97, 33.62], [-2.58, -8.74, 33.59], [-5.1, -6.41, 33.2], [-1.11, -4.4, 32.93], [-6.55, -8.08, 31.8], [-2.61, -6.04, 31.41], [-4.03, -9.15, 31.12], [0.41, -5.47, 30.93], [-0.87, -8.49, 30.89], [-5.12, -6.29, 30.58], [-3.85, -4.83, 29.01], [-6.14, -8.04, 29.27], [-1.6, -5.02, 28.03], [-3.14, -7.46, 28.78], [-6.23, -5.31, 28.01], [-0.45, -7.02, 28.81]], "largest_force_eV_per_A": 0.056}, "notes_on_the_results": {"warnings": ["The joined cell has rearranged, moving an atom of Ni in Zr₂Ni by 2.1 Å, and another search could end elsewhere."]}, "run_times": ["structure search with the learned potential PET-MAD and D3 (150 atoms): 400 s on 16 vCPUs (AMD EPYC).", "r²SCAN+rVV10 potentials and edges of a bulk crystal in our DFT code (5 atoms): 5 s on 16 vCPUs (AMD EPYC).", "HSE06 band edges of a bulk crystal in our DFT code (5 atoms): 8 s on 16 vCPUs (AMD EPYC).", "r²SCAN+rVV10 relaxation of a slab in our DFT code, 7 runs (60 to 150 atoms): 96 to 1,007 s each on 16 vCPUs (AMD EPYC, Intel Xeon).", "r²SCAN+rVV10 single point of a slab in our DFT code, 3 runs (150 atoms): 361 to 510 s each on 60 vCPUs (Intel Xeon).", "r²SCAN+rVV10 single point of a slab in our DFT code, 4 runs (60 to 90 atoms): 66 to 166 s each on 16 vCPUs (Intel Xeon)."]}